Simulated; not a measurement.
{"material": "I-42m Ag₂ZnSnS₄(001) on P2₁3 ZrOS(100)", "family": "junctions of semiconductors and insulators", "design": {"substrate": "ZrOS", "film": "Ag2ZnSnS4", "fit": 1}, "method": "One abrupt interface between two stoichiometric slabs in vacuum, at 0 K, with the film strained to the substrate. Indices are on the axes of each space group's standard setting. Each crystal was relaxed beforehand in r²SCAN+rVV10 in VASP. The learned potential PET-MAD ranked its faces and endings, and with D3 chose the arrangement, and but for magnetic metals and some other magnets set the film's thinning and inner displacements and each slab's far face, which DFT holds as they are. r²SCAN+rVV10 in our DFT code (PAW, 480 eV, dipole correction) relaxed up to 6 Å on each side of the interface, and the same atoms of each slab alone, for up to three pairs of endings. The values are those of the pair with the highest work of separation less the cost of its two cuts, which is the potential's less what the bare slabs gain in DFT. Band edges are those of the unstrained bulk crystals in HSE06, plus any spin–orbit shift from r²SCAN in VASP, lined up by the atoms' potentials in each slab's middle, and followed to the interface along any field there.", "check_against_measurements": {"summary": "The valence offsets were compared with published measurements on 103 pairs, whatever face was measured, and the conduction offsets on 40, many of them derived from measured gaps. They were 0.91 and 0.93 eV off (root mean square). Half of the valence offsets were within 0.38 eV, but 19 missed by over 1 eV, and the worst by 3.9 eV. Sorted afterwards, those with a face that is said to be made neutral by a partly filled plane, or with a warning of a field, did no better than predicting no change, and those with a gap of over 6 eV were about 1.2 eV off. The work and the dipole are unchecked. About a fifth of the library was added after this comparison: most of its magnets, ordered alloys and semimetals, every crystal of over 24 atoms, and those with Pr, Nd or a noble gas.", "properties": {"valence offset": {"bar": "missed, with a mean error in a change of 0.92 eV, against a bar of 0.35 and 1.76 for predicting no change", "least_change_taken_as_resolved": "0.95 eV"}, "conduction offset": {"bar": "missed, with a mean error in a change of 0.70 eV, against a bar of 0.35 and 1.42 for predicting no change", "least_change_taken_as_resolved": "0.95 eV"}}}, "warnings": ["Nothing tests how far the two crystals would react in time, or whether this interface could be grown. Other faces, endings or oxygen contents can give very different values."], "caution": "Some of these results are doubtful; see the notes after them.", "substrate": {"formula": "ZrOS", "space_group": "P2_13", "lattice_lengths_A": [5.708, 5.708, 5.708], "face": "(100)", "cells_in_the_ending": 1, "outer_planes_before_relaxing": "Zr, OS at 0.5 Å, OS at 1.5 Å, Zr at 2.0 Å", "on_the_relaxed_bare_face": "each element's outermost atom lies at a depth of 0.0 Å for O, 0.1 Å for S and 0.2 Å for Zr", "hse06_gap_eV": 3.48, "r2scan_rvv10_gap_without_spin_orbit_coupling_eV": 2.82, "spin_orbit_coupling_included": true, "bare_ionisation_energy_eV": 5.62, "bare_electron_affinity_eV": 2.14}, "film": {"formula": "Ag2ZnSnS4", "space_group": "I-42m", "lattice_lengths_A": [5.451, 5.451, 12.152], "face": "(001)", "cells_in_the_ending": 1, "outer_planes_before_relaxing": "Ag, S₂ at 1.6 Å (the cut goes through a plane of Ag₂, and leaves it partly filled, with Ag)", "on_the_relaxed_bare_face": "each element's outermost atom lies at a depth of 0.0 Å for Ag, 0.4 Å for S, 1.7 Å for Zn and 1.7 Å for Sn", "note": "The lattice lengths are the unstrained crystal's, and the bare levels the strained film's.", "hse06_gap_eV": 1.32, "r2scan_rvv10_gap_without_spin_orbit_coupling_eV": 0.64, "spin_orbit_coupling_included": true, "bare_ionisation_energy_eV": 5.73, "bare_electron_affinity_eV": 4.41}, "fit": "1 cell of Ag₂ZnSnS₄(001) on 1 of ZrOS(100), with [010] along [010], in 32.6 Å² and 74 atoms; the film is strained by +4.7% and +4.7% in the plane and −6.4% along its normal", "values": {"valence_offset_eV": 0.15, "conduction_offset_eV": -2.01, "work_of_separation_J_per_m2": 1.36, "shortest_distance_across_A": 2.48, "interface_dipole_eV": 0.26, "alignment": "straddling (type I), with the lower conduction edge in Ag₂ZnSnS₄ and the higher valence edge in Ag₂ZnSnS₄"}, "standard_errors": {}, "definitions": {"valence_offset_eV": "The film's valence edge less the substrate's.", "conduction_offset_eV": "The film's conduction edge less the substrate's.", "work_of_separation_J_per_m2": "The energy to part the interface into two relaxed slabs, with the film still strained.", "shortest_distance_across_A": "The shortest distance between an atom of the substrate and one of the film.", "interface_dipole_eV": "How far joining raises the film's levels against the substrate's, from where a common vacuum level puts them."}, "search": ["the learned potential PET-MAD, with D3's dispersion, relaxed 96 placings of 3 pairs of endings, and has a work of separation of 1.35 J/m² for this one", "ZrOS ends, before relaxing and in one cell of its face, in Zr, OS at 0.5 Å, OS at 1.5 Å, Zr at 2.0 Å", "Ag₂ZnSnS₄ ends, before relaxing and in one cell of its face, in Ag, S₂ at 1.6 Å (the cut goes through a plane of Ag₂, and leaves it partly filled, with Ag)"], "other_endings": ["in the same DFT with ZrOS ending in OS, Zr at 0.5 Å, Zr at 1.4 Å, OS at 1.9 Å, which ranks 0.41 J/m² behind: valence offset +1.49 eV, conduction offset −0.67 eV, dipole +0.32 eV and work of separation 0.83 J/m², with a bare ionisation energy of 6.90 eV for ZrOS and Ag–O nearest across (its joined cell's furthest atom, of Ag, moved 1.05 Å)", "in the same DFT with ZrOS ending in S, O at 1.0 Å, Zr at 1.5 Å, Zr at 2.3 Å, which ranks 0.88 J/m² behind: valence offset +2.45 eV, conduction offset +0.29 eV, dipole +0.46 eV and work of separation 0.35 J/m², with a bare ionisation energy of 7.72 eV for ZrOS and Ag–S nearest across (its joined cell's furthest atom, of Ag, moved 0.83 Å)"], "bonding": "shortest distance across 2.48 Å (Ag–S, the film's atom first); contacts within 1.17 times their covalent radii and 0.7 Å of both atoms' shortest: Ag–S 6.1 per nm² at 2.48–2.62 Å, S–Zr 6.1 per nm² at 2.82–3.08 Å", "structure": {"cell_A": [[5.708, 0.0, 0.0], [0.0, 5.708, 0.0], [0.0, 0.0, 56.0]], "symbols": "Zr O S S O Zr Zr O S S O Zr Zr O S S O Zr Zr O S S O Zr Zr O S S O Zr Zr O S S O Zr Zr O S S O Zr Ag S S Zn Sn S S Ag Ag S S Zn Sn S S Ag Ag S S Zn Sn S S Ag Ag S S Zn Sn S S Ag", "substrate_atoms": 42, "positions_from_the_learned_potential_A": [[4.85, 1.41, 7.73], [0.84, 0.58, 7.56], [3.43, 5.13, 7.66], [0.43, 3.29, 8.67], [3.29, 2.33, 8.71], [1.88, 0.96, 9.2], [3.89, 3.85, 9.97], [2.34, 5.13, 10.5], [5.21, 0.5, 10.42], [2.39, 2.36, 11.52], [5.17, 3.42, 11.57], [1.05, 4.66, 12.04], [4.69, 1.83, 12.83], [0.54, 0.54, 13.31], [3.33, 5.24, 13.37], [0.47, 3.33, 14.32], [3.39, 2.31, 14.39], [1.83, 1.02, 14.87], [3.88, 3.88, 15.68], [2.31, 5.17, 16.16], [5.24, 0.47, 16.23], [2.38, 2.38, 17.17], [5.17, 3.39, 17.24], [1.02, 4.69, 17.72], [4.69, 1.83, 18.53], [0.54, 0.54, 19.02], [3.33, 5.24, 19.08], [0.47, 3.33, 20.03], [3.39, 2.31, 20.1], [1.83, 1.02, 20.58], [3.88, 3.88, 21.39], [2.32, 5.17, 21.87], [5.24, 0.47, 21.92], [2.36, 2.38, 22.87], [5.16, 3.42, 22.96], [1.02, 4.7, 23.44], [4.67, 1.83, 24.22], [0.47, 0.52, 24.77], [3.25, 5.26, 24.8], [0.55, 3.33, 25.74], [3.51, 2.2, 25.79], [1.87, 1.25, 26.11], [1.6, 1.71, 48.44], [5.7, 3.36, 48.11], [3.23, 0.08, 48.11], [1.61, 4.57, 46.78], [4.47, 1.71, 46.74], [2.99, 3.16, 45.42], [0.23, 0.27, 45.42], [4.47, 4.57, 43.88], [1.61, 1.71, 43.87], [3.07, 0.31, 42.35], [0.15, 3.11, 42.35], [4.47, 1.7, 41.03], [1.62, 4.56, 41.03], [0.17, 0.31, 39.72], [3.07, 3.1, 39.72], [1.62, 1.71, 38.19], [4.47, 4.57, 38.19], [0.22, 3.16, 36.67], [3.01, 0.26, 36.67], [1.62, 4.56, 35.35], [4.47, 1.7, 35.35], [3.02, 3.16, 34.03], [0.22, 0.25, 34.03], [4.47, 4.57, 32.51], [1.61, 1.71, 32.5], [3.11, 0.31, 30.95], [0.16, 3.13, 30.98], [4.51, 1.75, 29.63], [1.64, 4.55, 29.66], [0.29, 0.38, 28.26], [2.98, 3.01, 28.38], [4.32, 4.61, 26.97]], "relaxed_positions_A": [[4.85, 1.41, 7.73], [0.84, 0.58, 7.56], [3.43, 5.13, 7.66], [0.43, 3.29, 8.67], [3.29, 2.33, 8.71], [1.88, 0.96, 9.2], [3.89, 3.85, 9.97], [2.34, 5.13, 10.5], [5.21, 0.5, 10.42], [2.39, 2.36, 11.52], [5.17, 3.42, 11.57], [1.05, 4.66, 12.04], [4.69, 1.83, 12.83], [0.54, 0.54, 13.31], [3.33, 5.24, 13.37], [0.47, 3.33, 14.32], [3.39, 2.31, 14.39], [1.83, 1.02, 14.87], [3.88, 3.88, 15.68], [2.31, 5.17, 16.16], [5.24, 0.47, 16.23], [2.38, 2.38, 17.17], [5.17, 3.39, 17.24], [1.02, 4.69, 17.72], [4.69, 1.83, 18.53], [0.54, 0.54, 19.02], [3.33, 5.24, 19.08], [0.47, 3.33, 20.03], [3.39, 2.31, 20.1], [1.83, 1.02, 20.58], [3.88, 3.88, 21.38], [2.32, 5.17, 21.88], [5.23, 0.48, 21.92], [2.36, 2.38, 22.88], [5.15, 3.43, 22.96], [1.02, 4.7, 23.44], [4.67, 1.84, 24.22], [0.48, 0.54, 24.76], [3.25, 5.26, 24.82], [0.56, 3.34, 25.75], [3.5, 2.23, 25.77], [1.88, 1.26, 26.1], [1.62, 1.71, 48.43], [5.71, 3.35, 48.1], [3.24, 0.07, 48.1], [1.62, 4.56, 46.77], [4.48, 1.71, 46.73], [3.01, 3.15, 45.41], [0.24, 0.27, 45.41], [4.48, 4.56, 43.87], [1.63, 1.71, 43.87], [3.09, 0.31, 42.35], [0.17, 3.11, 42.35], [4.49, 1.7, 41.03], [1.63, 4.55, 41.03], [0.18, 0.31, 39.71], [3.09, 3.1, 39.71], [1.63, 1.71, 38.19], [4.48, 4.56, 38.18], [0.23, 3.16, 36.66], [3.02, 0.26, 36.66], [1.63, 4.55, 35.34], [4.49, 1.7, 35.34], [3.04, 3.16, 34.03], [0.23, 0.24, 34.03], [4.48, 4.56, 32.5], [1.63, 1.71, 32.5], [3.11, 0.3, 30.96], [0.17, 3.13, 30.99], [4.53, 1.73, 29.63], [1.65, 4.54, 29.66], [0.3, 0.36, 28.26], [2.99, 2.99, 28.39], [4.32, 4.61, 26.96]], "largest_force_eV_per_A": 0.046}, "notes_on_the_results": {"known_limit": "Our DFT code often warns that a k-mesh, which is shifted off Γ, lacks the crystal's symmetry. For 107 bulk crystals with that warning, the HSE06 gaps were within 0.1 eV of VASP's. Its effect on the slabs is untested. ", "warnings": ["Ag₂ZnSnS₄'s bare levels, and so the dipole, are those of its partly filled plane, and may be far from a real surface's. So may the line-up, where the crystals hardly bond."]}, "run_times": ["structure search with the learned potential PET-MAD and D3 (74 atoms): 273 s on 16 vCPUs (AMD EPYC).", "r²SCAN+rVV10 potentials and edges of a bulk crystal in our DFT code, 2 runs (8 to 12 atoms): 5 s each on 16 vCPUs (AMD EPYC).", "HSE06 band edges of a bulk crystal in our DFT code, 2 runs (8 to 12 atoms): 12 s each on 16 vCPUs (AMD EPYC).", "r²SCAN+rVV10 relaxation of a slab in our DFT code, 7 runs (32 to 74 atoms): 41 to 154 s each on 16 vCPUs (AMD EPYC, Intel Xeon).", "r²SCAN+rVV10 single point of a slab in our DFT code, 7 runs (32 to 74 atoms): 14 to 229 s each on 16 vCPUs (AMD EPYC, Intel Xeon)."]}